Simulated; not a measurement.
{"material": "P-3m1 ZrSe₂(0001) on P4₂/mnm MgF₂(110)", "family": "junctions of semiconductors and insulators", "design": {"substrate": "MgF2", "film": "ZrSe2", "fit": 1}, "method": "One abrupt interface between two stoichiometric slabs in vacuum, at 0 K, with the film strained to the substrate. Indices are on the axes of each space group's standard setting. Each crystal was relaxed beforehand in r²SCAN+rVV10 in VASP. The learned potential PET-MAD ranked its faces and endings, and with D3 chose the arrangement, and but for magnetic metals and some other magnets set the film's thinning and inner displacements and each slab's far face, which DFT holds as they are. r²SCAN+rVV10 in our DFT code (PAW, 480 eV, dipole correction) relaxed up to 6 Å on each side of the interface, and the same atoms of each slab alone, for up to three pairs of endings. The values are those of the pair with the highest work of separation less the cost of its two cuts, which is the potential's less what the bare slabs gain in DFT. Band edges are those of the unstrained bulk crystals in HSE06, plus any spin–orbit shift from r²SCAN in VASP, lined up by the atoms' potentials in each slab's middle, and followed to the interface along any field there.", "check_against_measurements": {"summary": "The valence offsets were compared with published measurements on 103 pairs, whatever face was measured, and the conduction offsets on 40, many of them derived from measured gaps. They were 0.91 and 0.93 eV off (root mean square). Half of the valence offsets were within 0.38 eV, but 19 missed by over 1 eV, and the worst by 3.9 eV. Sorted afterwards, those with a face that is said to be made neutral by a partly filled plane, or with a warning of a field, did no better than predicting no change, and those with a gap of over 6 eV were about 1.2 eV off. The work and the dipole are unchecked. About a fifth of the library was added after this comparison: most of its magnets, ordered alloys and semimetals, every crystal of over 24 atoms, and those with Pr, Nd or a noble gas.", "properties": {"valence offset": {"bar": "missed, with a mean error in a change of 0.92 eV, against a bar of 0.35 and 1.76 for predicting no change", "least_change_taken_as_resolved": "0.95 eV"}, "conduction offset": {"bar": "missed, with a mean error in a change of 0.70 eV, against a bar of 0.35 and 1.42 for predicting no change", "least_change_taken_as_resolved": "0.95 eV"}}}, "warnings": ["Nothing tests how far the two crystals would react in time, or whether this interface could be grown. Other faces, endings or oxygen contents can give very different values."], "substrate": {"formula": "MgF2", "space_group": "P4_2/mnm", "lattice_lengths_A": [4.586, 4.586, 3.027], "face": "(110)", "cells_in_the_ending": 1, "outer_planes_before_relaxing": "F, Mg₂F₂ at 1.3 Å, F at 2.6 Å", "on_the_relaxed_bare_face": "each element's outermost atom lies at a depth of 0.0 Å for F and 1.1 Å for Mg", "hse06_gap_eV": 9.63, "r2scan_rvv10_gap_without_spin_orbit_coupling_eV": 8.14, "spin_orbit_coupling_included": false, "bare_ionisation_energy_eV": 11.38, "bare_electron_affinity_eV": 1.75}, "film": {"formula": "ZrSe2", "space_group": "P-3m1", "lattice_lengths_A": [3.796, 3.796, 6.192], "face": "(0001)", "cells_in_the_ending": 1, "outer_planes_before_relaxing": "Se, Zr at 1.6 Å", "on_the_relaxed_bare_face": "each element's outermost atom lies at a depth of 0.0 Å for Se and 1.6 Å for Zr", "note": "The lattice lengths are the unstrained crystal's, and the bare levels the strained film's.", "hse06_gap_eV": 0.85, "r2scan_rvv10_gap_without_spin_orbit_coupling_eV": 0.6, "spin_orbit_coupling_included": true, "bare_ionisation_energy_eV": 5.92, "bare_electron_affinity_eV": 5.07}, "fit": "8 cells of ZrSe₂(0001) on 5 of MgF₂(110), with [1-100] along [1-10], in 98.2 Å² and 276 atoms; the film is strained by −0.3% and −1.4% in the plane and +1.9% along its normal", "values": {"valence_offset_eV": 5.53, "conduction_offset_eV": -3.25, "work_of_separation_J_per_m2": 0.24, "shortest_distance_across_A": 2.96, "interface_dipole_eV": 0.07, "alignment": "straddling (type I), with the lower conduction edge in ZrSe₂ and the higher valence edge in ZrSe₂"}, "standard_errors": {}, "definitions": {"valence_offset_eV": "The film's valence edge less the substrate's.", "conduction_offset_eV": "The film's conduction edge less the substrate's.", "work_of_separation_J_per_m2": "The energy to part the interface into two relaxed slabs, with the film still strained.", "shortest_distance_across_A": "The shortest distance between an atom of the substrate and one of the film.", "interface_dipole_eV": "How far joining raises the film's levels against the substrate's, from where a common vacuum level puts them."}, "search": ["the learned potential PET-MAD, with D3's dispersion, relaxed 32 placings, and has a work of separation of 0.24 J/m² for this one", "MgF₂ ends, before relaxing and in one cell of its face, in F, Mg₂F₂ at 1.3 Å, F at 2.6 Å", "ZrSe₂ ends, before relaxing and in one cell of its face, in Se, Zr at 1.6 Å"], "other_endings": [], "bonding": "shortest distance across 2.96 Å (Se–F, the film's atom first); contacts within 1.17 times their covalent radii and 0.7 Å of both atoms' shortest: none", "structure": {"cell_A": [[0.0, 6.486, 0.0], [-15.133, 0.0, 0.0], [0.0, 0.0, 57.6]], "symbols": "F Mg Mg F F F F Mg Mg F F F F Mg Mg F F F F Mg Mg F F F F Mg Mg F F F F Mg Mg F F F F Mg Mg F F F F Mg Mg F F F F Mg Mg F F F F Mg Mg F F F F Mg Mg F F F F Mg Mg F F F F Mg Mg F F F F Mg Mg F F F F Mg Mg F F F F Mg Mg F F F F Mg Mg F F F F Mg Mg F F F F Mg Mg F F F F Mg Mg F F F F Mg Mg F F F F Mg Mg F F F F Mg Mg F F F F Mg Mg F F F F Mg Mg F F F F Mg Mg F F F F Mg Mg F F F F Mg Mg F F F F Mg Mg F F F F Mg Mg F F F Se Zr Se Se Zr Se Se Zr Se Se Zr Se Se Zr Se Se Zr Se Se Zr Se Se Zr Se Se Zr Se Se Zr Se Se Zr Se Se Zr Se Se Zr Se Se Zr Se Se Zr Se Se Zr Se Se Zr Se Se Zr Se Se Zr Se Se Zr Se Se Zr Se Se Zr Se Se Zr Se Se Zr Se Se Zr Se Se Zr Se Se Zr Se Se Zr Se Se Zr Se Se Zr Se Se Zr Se Se Zr Se", "substrate_atoms": 180, "positions_from_the_learned_potential_A": [[-12.11, 0.01, 7.24], [-12.1, 3.24, 8.65], [-10.6, 0.0, 8.39], [-10.59, 2.02, 8.44], [-10.59, 4.47, 8.43], [-12.11, 6.48, 9.8], [-12.11, 3.25, 10.56], [-12.11, 0.0, 11.77], [-10.59, 3.24, 11.85], [-10.59, 5.2, 11.81], [-10.59, 1.29, 11.81], [-12.11, 3.24, 13.1], [-12.11, 0.0, 13.79], [-12.11, 3.24, 15.07], [-10.59, 0.0, 15.07], [-10.59, 1.96, 15.07], [-10.59, 4.52, 15.07], [-12.11, 0.0, 16.35], [-12.11, 3.24, 17.03], [-12.11, 0.0, 18.31], [-10.59, 3.24, 18.31], [-10.59, 5.21, 18.31], [-10.59, 1.28, 18.31], [-12.11, 3.24, 19.59], [-12.11, 0.0, 20.27], [-12.11, 3.24, 21.59], [-10.59, 6.48, 21.53], [-10.59, 1.95, 21.57], [-10.59, 4.53, 21.57], [-12.11, 0.0, 22.84], [-12.1, 3.24, 23.56], [-12.11, 0.01, 24.76], [-10.6, 3.26, 24.97], [-10.59, 5.27, 24.93], [-10.59, 1.24, 24.97], [-12.12, 3.29, 26.11], [-9.08, 0.01, 7.24], [-9.08, 3.24, 8.65], [-7.57, 0.0, 8.39], [-7.56, 2.02, 8.44], [-7.56, 4.47, 8.43], [-9.08, 6.48, 9.8], [-9.08, 3.25, 10.56], [-9.08, 0.0, 11.77], [-7.57, 3.24, 11.85], [-7.57, 5.2, 11.81], [-7.57, 1.29, 11.81], [-9.08, 3.24, 13.1], [-9.08, 0.0, 13.79], [-9.08, 3.24, 15.07], [-7.57, 0.0, 15.07], [-7.57, 1.96, 15.07], [-7.57, 4.52, 15.07], [-9.08, 0.0, 16.35], [-9.08, 3.24, 17.03], [-9.08, 0.0, 18.31], [-7.57, 3.24, 18.31], [-7.57, 5.21, 18.31], [-7.57, 1.28, 18.31], [-9.08, 3.24, 19.59], [-9.08, 0.0, 20.27], [-9.08, 3.24, 21.59], [-7.57, 6.48, 21.53], [-7.57, 1.95, 21.57], [-7.57, 4.53, 21.56], [-9.08, 0.0, 22.84], [-9.09, 3.24, 23.57], [-9.08, 0.01, 24.76], [-7.57, 3.25, 24.94], [-7.56, 5.26, 24.95], [-7.57, 1.23, 24.93], [-9.07, 3.3, 26.11], [-6.06, 0.01, 7.24], [-6.05, 3.24, 8.65], [-4.54, 0.0, 8.39], [-4.54, 2.02, 8.44], [-4.54, 4.47, 8.43], [-6.06, 6.48, 9.8], [-6.05, 3.25, 10.56], [-6.05, 0.0, 11.77], [-4.54, 3.24, 11.85], [-4.54, 5.2, 11.81], [-4.54, 1.29, 11.81], [-6.05, 3.24, 13.1], [-6.05, 0.0, 13.79], [-6.05, 3.24, 15.07], [-4.54, 0.0, 15.07], [-4.54, 1.96, 15.07], [-4.54, 4.52, 15.07], [-6.05, 0.0, 16.35], [-6.05, 3.24, 17.03], [-6.05, 0.0, 18.31], [-4.54, 3.24, 18.31], [-4.54, 5.21, 18.31], [-4.54, 1.28, 18.31], [-6.05, 3.24, 19.59], [-6.05, 0.0, 20.27], [-6.06, 3.24, 21.58], [-4.54, 6.48, 21.53], [-4.54, 1.95, 21.57], [-4.54, 4.53, 21.55], [-6.05, 6.47, 22.83], [-6.06, 3.26, 23.55], [-6.05, 6.48, 24.75], [-4.54, 3.23, 24.93], [-4.54, 5.25, 24.98], [-4.54, 1.22, 24.88], [-6.05, 3.19, 26.08], [-3.03, 0.01, 7.24], [-3.02, 3.24, 8.65], [-1.52, 0.0, 8.39], [-1.51, 2.02, 8.44], [-1.51, 4.47, 8.43], [-3.03, 6.48, 9.8], [-3.03, 3.25, 10.56], [-3.03, 0.0, 11.77], [-1.51, 3.24, 11.85], [-1.51, 5.2, 11.81], [-1.51, 1.29, 11.81], [-3.03, 3.24, 13.1], [-3.03, 0.0, 13.79], [-3.03, 3.24, 15.07], [-1.51, 0.0, 15.07], [-1.51, 1.96, 15.07], [-1.51, 4.52, 15.07], [-3.03, 0.0, 16.35], [-3.03, 3.24, 17.03], [-3.03, 0.0, 18.31], [-1.51, 3.24, 18.31], [-1.51, 5.21, 18.31], [-1.51, 1.28, 18.31], [-3.03, 3.24, 19.59], [-3.03, 0.0, 20.27], [-3.03, 3.24, 21.58], [-1.51, 6.48, 21.53], [-1.51, 1.95, 21.58], [-1.51, 4.53, 21.55], [-3.03, 6.46, 22.83], [-3.03, 3.27, 23.55], [-3.03, 6.48, 24.75], [-1.52, 3.23, 24.93], [-1.52, 5.25, 24.98], [-1.51, 1.22, 24.88], [-3.03, 3.13, 26.07], [-0.0, 0.01, 7.24], [-15.13, 3.24, 8.65], [-13.62, 0.0, 8.39], [-13.62, 2.02, 8.44], [-13.62, 4.47, 8.43], [-0.0, 6.48, 9.8], [-0.0, 3.25, 10.56], [-15.13, 0.0, 11.77], [-13.62, 3.24, 11.85], [-13.62, 5.2, 11.81], [-13.62, 1.29, 11.81], [0.0, 3.24, 13.1], [0.0, 0.0, 13.79], [0.0, 3.24, 15.07], [-13.62, 0.0, 15.07], [-13.62, 1.96, 15.07], [-13.62, 4.52, 15.07], [0.0, 0.0, 16.35], [0.0, 3.24, 17.03], [0.0, 0.0, 18.31], [-13.62, 3.24, 18.31], [-13.62, 5.21, 18.31], [-13.62, 1.28, 18.31], [0.0, 3.24, 19.59], [0.0, 0.0, 20.27], [-15.13, 3.24, 21.58], [-13.62, 6.48, 21.53], [-13.62, 1.95, 21.57], [-13.62, 4.53, 21.57], [-15.13, 6.47, 22.83], [-15.13, 3.26, 23.55], [-0.0, 6.48, 24.75], [-13.62, 3.25, 24.94], [-13.62, 5.26, 24.95], [-13.62, 1.23, 24.93], [-0.01, 3.19, 26.08], [-4.94, 3.55, 50.36], [-3.06, 2.47, 48.78], [-3.05, 4.65, 47.2], [-4.94, 3.57, 44.19], [-3.05, 2.5, 42.6], [-3.05, 4.66, 41.01], [-4.94, 3.57, 37.87], [-3.05, 2.5, 36.29], [-3.05, 4.66, 34.7], [-4.95, 3.59, 31.68], [-3.05, 2.53, 30.09], [-3.05, 4.73, 28.56], [-8.73, 3.55, 50.36], [-6.84, 2.47, 48.78], [-6.84, 4.65, 47.2], [-8.73, 3.57, 44.19], [-6.83, 2.5, 42.6], [-6.83, 4.66, 41.01], [-8.73, 3.57, 37.87], [-6.83, 2.5, 36.29], [-6.83, 4.66, 34.7], [-8.73, 3.58, 31.68], [-6.84, 2.52, 30.08], [-6.84, 4.71, 28.55], [-6.84, 0.31, 50.36], [-4.95, 5.71, 48.78], [-4.94, 1.41, 47.2], [-6.83, 0.33, 44.19], [-4.94, 5.74, 42.6], [-4.94, 1.42, 41.01], [-6.83, 0.33, 37.87], [-4.94, 5.74, 36.29], [-4.94, 1.42, 34.7], [-6.84, 0.38, 31.69], [-4.94, 5.77, 30.13], [-4.94, 1.45, 28.52], [-12.51, 3.55, 50.36], [-10.62, 2.47, 48.78], [-10.62, 4.65, 47.2], [-12.51, 3.57, 44.19], [-10.62, 2.5, 42.6], [-10.62, 4.66, 41.01], [-12.51, 3.57, 37.87], [-10.62, 2.5, 36.29], [-10.62, 4.66, 34.7], [-12.51, 3.58, 31.68], [-10.62, 2.52, 30.08], [-10.62, 4.7, 28.55], [-10.62, 0.31, 50.36], [-8.73, 5.71, 48.78], [-8.73, 1.41, 47.2], [-10.62, 0.33, 44.19], [-8.73, 5.74, 42.6], [-8.73, 1.42, 41.01], [-10.62, 0.33, 37.87], [-8.73, 5.74, 36.29], [-8.73, 1.42, 34.7], [-10.62, 0.37, 31.69], [-8.73, 5.76, 30.13], [-8.72, 1.43, 28.52], [-1.16, 3.55, 50.36], [-14.41, 2.47, 48.78], [-14.4, 4.65, 47.2], [-1.16, 3.57, 44.19], [-14.4, 2.5, 42.6], [-14.4, 4.66, 41.01], [-1.16, 3.57, 37.87], [-14.4, 2.5, 36.29], [-14.4, 4.66, 34.7], [-1.16, 3.59, 31.68], [-14.4, 2.52, 30.08], [-14.4, 4.71, 28.55], [-14.4, 0.31, 50.36], [-12.52, 5.71, 48.78], [-12.51, 1.41, 47.2], [-14.4, 0.33, 44.19], [-12.51, 5.74, 42.6], [-12.51, 1.42, 41.01], [-14.4, 0.33, 37.87], [-12.51, 5.74, 36.29], [-12.51, 1.42, 34.7], [-14.4, 0.38, 31.69], [-12.5, 5.76, 30.13], [-12.51, 1.43, 28.52], [-3.05, 0.31, 50.36], [-1.16, 5.71, 48.78], [-1.16, 1.41, 47.2], [-3.05, 0.33, 44.19], [-1.16, 5.74, 42.6], [-1.16, 1.42, 41.01], [-3.05, 0.33, 37.87], [-1.16, 5.74, 36.29], [-1.16, 1.42, 34.7], [-3.05, 0.38, 31.7], [-1.15, 5.77, 30.13], [-1.16, 1.45, 28.52]], "relaxed_positions_A": [[-12.11, 0.01, 7.24], [-12.1, 3.24, 8.65], [-10.6, 0.0, 8.39], [-10.59, 2.02, 8.44], [-10.59, 4.47, 8.43], [-12.11, 6.48, 9.8], [-12.11, 3.25, 10.56], [-12.11, 0.0, 11.77], [-10.59, 3.24, 11.85], [-10.59, 5.2, 11.81], [-10.59, 1.29, 11.81], [-12.11, 3.24, 13.1], [-12.11, 0.0, 13.79], [-12.11, 3.24, 15.07], [-10.59, 0.0, 15.07], [-10.59, 1.96, 15.07], [-10.59, 4.52, 15.07], [-12.11, 0.0, 16.35], [-12.11, 3.24, 17.03], [-12.11, 0.0, 18.31], [-10.59, 3.24, 18.31], [-10.59, 5.21, 18.31], [-10.59, 1.28, 18.31], [-12.11, 3.24, 19.59], [-12.11, 0.0, 20.27], [-12.11, 3.24, 21.59], [-10.59, 6.48, 21.53], [-10.59, 1.95, 21.56], [-10.59, 4.53, 21.57], [-12.11, 0.0, 22.84], [-12.1, 3.23, 23.56], [-12.11, -0.0, 24.76], [-10.59, 3.25, 24.97], [-10.59, 5.26, 24.91], [-10.59, 1.23, 24.97], [-12.11, 3.29, 26.1], [-9.08, 0.01, 7.24], [-9.08, 3.24, 8.65], [-7.57, 0.0, 8.39], [-7.56, 2.02, 8.44], [-7.56, 4.47, 8.43], [-9.08, 6.48, 9.8], [-9.08, 3.25, 10.56], [-9.08, 0.0, 11.77], [-7.57, 3.24, 11.85], [-7.57, 5.2, 11.81], [-7.57, 1.29, 11.81], [-9.08, 3.24, 13.1], [-9.08, 0.0, 13.79], [-9.08, 3.24, 15.07], [-7.57, 0.0, 15.07], [-7.57, 1.96, 15.07], [-7.57, 4.52, 15.07], [-9.08, 0.0, 16.35], [-9.08, 3.24, 17.03], [-9.08, 0.0, 18.31], [-7.57, 3.24, 18.31], [-7.57, 5.21, 18.31], [-7.57, 1.28, 18.31], [-9.08, 3.24, 19.59], [-9.08, 0.0, 20.27], [-9.08, 3.24, 21.59], [-7.57, 6.48, 21.53], [-7.56, 1.95, 21.57], [-7.57, 4.53, 21.56], [-9.08, 0.0, 22.84], [-9.08, 3.23, 23.56], [-9.08, -0.0, 24.76], [-7.57, 3.24, 24.95], [-7.56, 5.25, 24.93], [-7.57, 1.23, 24.93], [-9.07, 3.29, 26.1], [-6.06, 0.01, 7.24], [-6.05, 3.24, 8.65], [-4.54, 0.0, 8.39], [-4.54, 2.02, 8.44], [-4.54, 4.47, 8.43], [-6.06, 6.48, 9.8], [-6.05, 3.25, 10.56], [-6.05, 0.0, 11.77], [-4.54, 3.24, 11.85], [-4.54, 5.2, 11.81], [-4.54, 1.29, 11.81], [-6.05, 3.24, 13.1], [-6.05, 0.0, 13.79], [-6.05, 3.24, 15.07], [-4.54, 0.0, 15.07], [-4.54, 1.96, 15.07], [-4.54, 4.52, 15.07], [-6.05, 0.0, 16.35], [-6.05, 3.24, 17.03], [-6.05, 0.0, 18.31], [-4.54, 3.24, 18.31], [-4.54, 5.21, 18.31], [-4.54, 1.28, 18.31], [-6.05, 3.24, 19.59], [-6.05, 0.0, 20.27], [-6.05, 3.24, 21.59], [-4.54, 6.48, 21.53], [-4.54, 1.95, 21.57], [-4.54, 4.53, 21.55], [-6.05, 6.47, 22.83], [-6.06, 3.26, 23.55], [-6.05, 6.48, 24.75], [-4.54, 3.23, 24.94], [-4.54, 5.24, 24.98], [-4.54, 1.22, 24.87], [-6.05, 3.19, 26.09], [-3.03, 0.01, 7.24], [-3.02, 3.24, 8.65], [-1.52, 0.0, 8.39], [-1.51, 2.02, 8.44], [-1.51, 4.47, 8.43], [-3.03, 6.48, 9.8], [-3.03, 3.25, 10.56], [-3.03, 0.0, 11.77], [-1.51, 3.24, 11.85], [-1.51, 5.2, 11.81], [-1.51, 1.29, 11.81], [-3.03, 3.24, 13.1], [-3.03, 0.0, 13.79], [-3.03, 3.24, 15.07], [-1.51, 0.0, 15.07], [-1.51, 1.96, 15.07], [-1.51, 4.52, 15.07], [-3.03, 0.0, 16.35], [-3.03, 3.24, 17.03], [-3.03, 0.0, 18.31], [-1.51, 3.24, 18.31], [-1.51, 5.21, 18.31], [-1.51, 1.28, 18.31], [-3.03, 3.24, 19.59], [-3.03, 0.0, 20.27], [-3.03, 3.25, 21.59], [-1.51, 6.48, 21.53], [-1.51, 1.95, 21.57], [-1.51, 4.53, 21.55], [-3.03, 6.45, 22.83], [-3.03, 3.28, 23.55], [-3.03, 6.48, 24.75], [-1.51, 3.22, 24.94], [-1.52, 5.24, 24.98], [-1.51, 1.22, 24.86], [-3.03, 3.12, 26.08], [-0.0, 0.01, 7.24], [-15.13, 3.24, 8.65], [-13.62, 0.0, 8.39], [-13.62, 2.02, 8.44], [-13.62, 4.47, 8.43], [-0.0, 6.48, 9.8], [-0.0, 3.25, 10.56], [-15.13, 0.0, 11.77], [-13.62, 3.24, 11.85], [-13.62, 5.2, 11.81], [-13.62, 1.29, 11.81], [0.0, 3.24, 13.1], [0.0, 0.0, 13.79], [0.0, 3.24, 15.07], [-13.62, 0.0, 15.07], [-13.62, 1.96, 15.07], [-13.62, 4.52, 15.07], [0.0, 0.0, 16.35], [0.0, 3.24, 17.03], [0.0, 0.0, 18.31], [-13.62, 3.24, 18.31], [-13.62, 5.21, 18.31], [-13.62, 1.28, 18.31], [0.0, 3.24, 19.59], [0.0, 0.0, 20.27], [-15.13, 3.24, 21.59], [-13.62, 6.48, 21.53], [-13.62, 1.95, 21.57], [-13.62, 4.53, 21.56], [-15.13, 6.46, 22.83], [-15.13, 3.26, 23.55], [-0.0, 6.48, 24.75], [-13.62, 3.24, 24.95], [-13.62, 5.25, 24.94], [-13.62, 1.23, 24.92], [-0.01, 3.18, 26.09], [-4.94, 3.58, 50.4], [-3.05, 2.49, 48.82], [-3.05, 4.67, 47.24], [-4.94, 3.6, 44.23], [-3.05, 2.52, 42.64], [-3.05, 4.69, 41.06], [-4.94, 3.6, 37.92], [-3.05, 2.52, 36.33], [-3.05, 4.69, 34.74], [-4.94, 3.6, 31.69], [-3.05, 2.54, 30.09], [-3.05, 4.74, 28.56], [-8.72, 3.58, 50.4], [-6.84, 2.49, 48.82], [-6.83, 4.67, 47.24], [-8.72, 3.6, 44.23], [-6.83, 2.52, 42.64], [-6.83, 4.69, 41.06], [-8.72, 3.6, 37.92], [-6.83, 2.52, 36.33], [-6.83, 4.69, 34.74], [-8.72, 3.59, 31.7], [-6.83, 2.53, 30.1], [-6.84, 4.73, 28.57], [-6.83, 0.33, 50.4], [-4.95, 5.74, 48.82], [-4.94, 1.43, 47.24], [-6.83, 0.35, 44.23], [-4.94, 5.76, 42.64], [-4.94, 1.44, 41.06], [-6.83, 0.35, 37.92], [-4.94, 5.76, 36.33], [-4.94, 1.44, 34.74], [-6.83, 0.39, 31.72], [-4.94, 5.78, 30.15], [-4.94, 1.45, 28.53], [-12.51, 3.58, 50.4], [-10.62, 2.49, 48.82], [-10.62, 4.67, 47.24], [-12.51, 3.6, 44.23], [-10.62, 2.52, 42.64], [-10.62, 4.69, 41.06], [-12.51, 3.6, 37.92], [-10.62, 2.52, 36.33], [-10.62, 4.69, 34.74], [-12.5, 3.59, 31.7], [-10.61, 2.53, 30.1], [-10.61, 4.72, 28.57], [-10.62, 0.33, 50.4], [-8.73, 5.74, 48.82], [-8.72, 1.43, 47.24], [-10.62, 0.35, 44.23], [-8.72, 5.76, 42.64], [-8.72, 1.44, 41.06], [-10.62, 0.35, 37.92], [-8.72, 5.76, 36.33], [-8.72, 1.44, 34.74], [-10.61, 0.39, 31.72], [-8.72, 5.77, 30.16], [-8.72, 1.44, 28.54], [-1.16, 3.58, 50.4], [-14.4, 2.49, 48.82], [-14.4, 4.67, 47.24], [-1.16, 3.6, 44.23], [-14.4, 2.52, 42.64], [-14.4, 4.69, 41.06], [-1.16, 3.6, 37.92], [-14.4, 2.52, 36.33], [-14.4, 4.69, 34.74], [-1.15, 3.6, 31.69], [-14.39, 2.54, 30.1], [-14.39, 4.73, 28.56], [-14.4, 0.33, 50.4], [-12.51, 5.74, 48.82], [-12.51, 1.43, 47.24], [-14.4, 0.35, 44.23], [-12.51, 5.76, 42.64], [-12.51, 1.44, 41.06], [-14.4, 0.35, 37.92], [-12.51, 5.76, 36.33], [-12.51, 1.44, 34.74], [-14.4, 0.39, 31.72], [-12.5, 5.77, 30.16], [-12.5, 1.44, 28.54], [-3.05, 0.33, 50.4], [-1.16, 5.74, 48.82], [-1.16, 1.43, 47.24], [-3.05, 0.35, 44.23], [-1.16, 5.76, 42.64], [-1.16, 1.44, 41.06], [-3.05, 0.35, 37.92], [-1.16, 5.76, 36.33], [-1.16, 1.44, 34.74], [-3.05, 0.39, 31.71], [-1.15, 5.78, 30.15], [-1.15, 1.45, 28.53]], "largest_force_eV_per_A": 0.049}, "run_times": ["structure search with the learned potential PET-MAD and D3 (276 atoms): 415 s on 16 vCPUs (Intel Xeon).", "r²SCAN+rVV10 potentials and edges of a bulk crystal in our DFT code, 2 runs (3 to 6 atoms): 3 to 6 s each on 16 vCPUs (AMD EPYC).", "HSE06 band edges of a bulk crystal in our DFT code, 2 runs (3 to 6 atoms): 5 to 7 s each on 16 vCPUs (AMD EPYC, Intel Xeon).", "r²SCAN+rVV10 relaxation of a slab in our DFT code, 3 runs (96 to 276 atoms): 103 to 1,333 s each on 16 vCPUs (AMD EPYC).", "r²SCAN+rVV10 single point of a slab in our DFT code, 3 runs (96 to 276 atoms): 87 to 692 s each on 16 vCPUs (AMD EPYC)."]}